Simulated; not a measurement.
{"solid": "Nb12O29", "about": "A crystal that was tested as a rival to conductors in their atomic layer deposition. It may be unstable, or no solid at these temperatures. It was relaxed from a database's structure, with no shaking. No other forms were searched, so this needn't be the lowest or the usual one.", "method": "Plane-wave PAW DFT, with no Hubbard U or spin–orbit coupling. rev-vdW-DF2 made the structures, and the other functionals are single points on those. Each energy had a search for lower electronic states, and is extrapolated to no smearing. optB88-vdW is close kin to rev-vdW-DF2, so their agreement shows little, and RPBE has no dispersion, which leaves layered and molecular crystals strained or unbound. Every functional's thermal terms come from rev-vdW-DF2's harmonic phonons (by phonopy), at a fixed volume, with no electronic, magnetic or configurational entropy. Melting, sublimation and other changes of phase are ignored.", "lab_check": "This sort of solid hasn't been checked against measurements here.", "formation_in_eV_an_atom": {"from": "solid Nb and O₂ as an ideal gas at 1 bar", "static_energy": {"rev-vdW-DF2": -2.784, "r²SCAN+rVV10": -2.905, "optB88-vdW": -2.888, "RPBE": -2.512}, "agreement_on_that": "The methods agree on the sign, and range over 0.39 eV an atom, or 14% of their mean.", "enthalpy_at_298_K": {"rev-vdW-DF2": -2.773, "r²SCAN+rVV10": -2.893, "optB88-vdW": -2.877, "RPBE": -2.501}, "free_energy_at_200_°C": {"rev-vdW-DF2": -2.462, "r²SCAN+rVV10": -2.583, "optB88-vdW": -2.566, "RPBE": -2.19}, "free_energy_at_300_°C": {"rev-vdW-DF2": -2.398, "r²SCAN+rVV10": -2.519, "optB88-vdW": -2.502, "RPBE": -2.126}, "free_energy_at_400_°C": {"rev-vdW-DF2": -2.335, "r²SCAN+rVV10": -2.455, "optB88-vdW": -2.438, "RPBE": -2.063}}, "in_rev-vdW-DF2": {"space_group": "C2/m (12)", "volume_in_Å³_an_atom": 14.16, "shortest_distances_in_Å": {"Nb–Nb": 3.315, "Nb–O": 1.762, "O–O": 2.58}, "structure": {"cell": {"a_Å": 3.827, "b_Å": 10.612, "c_Å": 15.262, "alpha": 72.792, "beta": 97.202, "gamma": 100.387}, "fractional_positions": "Nb 0.9331 0.4673 0.3990; Nb 0.3016 0.2025 0.4006; Nb 0.1192 0.8349 0.4035; Nb 0.8554 0.5811 0.1296; Nb 0.2231 0.3136 0.1326; Nb 0.0388 0.9467 0.1310; Nb 0.0669 0.5327 0.6010; Nb 0.6984 0.7975 0.5994; Nb 0.8808 0.1651 0.5965; Nb 0.1446 0.4189 0.8704; Nb 0.7769 0.6864 0.8674; Nb 0.9612 0.0533 0.8690; O 0.0000 0.0000 0.0000; O 0.8342 0.2410 0.4274; O 0.6334 0.8232 0.4437; O 0.4135 0.4134 0.4136; O 0.2185 0.0204 0.4166; O 0.0312 0.6240 0.4385; O 0.9003 0.5243 0.2763; O 0.2706 0.2638 0.2774; O 0.0770 0.8714 0.2827; O 0.9438 0.7542 0.1334; O 0.7510 0.3610 0.1410; O 0.5452 0.9415 0.1490; O 0.3333 0.5275 0.1391; O 0.1376 0.1360 0.1392; O 0.8108 0.6229 0.9987; O 0.1658 0.7590 0.5726; O 0.3666 0.1768 0.5563; O 0.5865 0.5866 0.5864; O 0.7815 0.9796 0.5834; O 0.9688 0.3760 0.5615; O 0.0997 0.4757 0.7237; O 0.7294 0.7362 0.7226; O 0.9230 0.1286 0.7173; O 0.0562 0.2458 0.8666; O 0.2490 0.6390 0.8590; O 0.4548 0.0585 0.8510; O 0.6667 0.4725 0.8609; O 0.8624 0.8640 0.8608; O 0.1892 0.3771 0.0013"}, "phonons": {"atoms_in_the_supercell": 123, "highest_in_cm⁻¹_with_no_LO–TO_splitting": 970, "zero_point_energy_in_eV_an_atom": 0.067, "entropy_at_298_K_in_J/K_a_mole_of_formula_units": 803.1}}, "moments_in_μB": {"rev-vdW-DF2": {"largest_on_an_atom": 0.13, "net_a_formula_unit": 0.85}, "r²SCAN+rVV10": {"largest_on_an_atom": 0.21, "net_a_formula_unit": 1.54}, "optB88-vdW": {"largest_on_an_atom": 0.14, "net_a_formula_unit": 0.89}, "RPBE": {"largest_on_an_atom": 0.16, "net_a_formula_unit": 1.2}}, "doubts": ["Only collinear magnetic orders that fit this cell were searched. Without a U these functionals describe such a salt's open d shells poorly.", "Some of these results are doubtful; see the notes after them."], "notes_on_the_results": {"doubts": ["0.3% of its modes are imaginary, down to 41i cm⁻¹, so either this structure would distort or the supercell or its k-mesh is too small. They count as 50 cm⁻¹, which makes its entropy doubtful."]}, "run_times": ["rev-vdW-DF2 relaxation of a crystal (41 atoms): 36 s on 16 vCPUs (AMD EPYC).", "rev-vdW-DF2 single point, with a search for lower electronic states (41 atoms): 396 s on 16 vCPUs (AMD EPYC).", "r²SCAN+rVV10 single point, with a search for lower electronic states (41 atoms): 702 s on 16 vCPUs (AMD EPYC).", "optB88-vdW single point, with a search for lower electronic states (41 atoms): 355 s on 16 vCPUs (AMD EPYC).", "RPBE single point, with a search for lower electronic states (41 atoms): 460 s on 16 vCPUs (AMD EPYC).", "rev-vdW-DF2 forces for phonopy's finite displacements, in the DFT code (123 atoms): 2,183 s on 16 vCPUs (AMD EPYC)."]}